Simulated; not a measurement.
{"series": "On bare monoclinic HfO₂(-111), a compound of C hands one Cl to one Hf atom, while the rest of it bonds to an O atom", "what_changes": "the ligands that stay", "about": "These values are gathered from the members' own records, and the series may have further members that aren't given here. A pair of members is compared in the methods that have both. The methods disagree on it if two put it in opposite orders, each by more than any stated margin, and it's otherwise too close to tell if one is within that margin. Signs are counted likewise. A percentage is null where the mean size is within the margin. Agreement between methods doesn't show that they're right.", "quantities": [{"quantity": "the adsorption energy, in eV", "methods_and_checks": ["A model of a step in thermal atomic layer etching. Materials and reagents are varied systematically, so this pair needn't be a known or workable etch. A star marks what is bound to the surface. Each gas is the one written molecule, though some would condense or form dimers, as those of Al and Ga do strongly. Plane-wave PAW DFT on slabs in the DFT code, with no zero-point terms. A learned potential proposed the structures, r²SCAN+rVV10 converged them, and any other method is a single point on those. This sort of step hasn't been checked against measurements on surfaces. RPBE has no dispersion term, so can put a state that dispersion binds, as it does a large adsorbed molecule, far too high. The methods' agreement is therefore also counted without it. A search with twice the effort and another seed led DFT to a highest saddle or a product over 0.1 eV lower in 8 of 28 repeated cases (by up to 1.19 eV), and to another sort of outcome in 3. On bare oxides alone, it found a lower one in 4 of 7. Products in which the halogen has also taken the site of one of the surface's O weren't sought, so the series leave out the few that turned up. "], "members": [{"member": "CCl₄", "note": "O* + CCl₄ → O–CCl₃* + Cl*. The ligand lands beside the reacting atom. Its own record lists a doubt.", "r²SCAN+rVV10": -0.85, "HSE06-D3(BJ)": -0.87, "rev-vdW-DF2": -0.66, "RPBE": 0.38}, {"member": "CH₃COCl", "note": "O* + CH₃COCl → O–CO(CH₃)* + Cl*.", "r²SCAN+rVV10": -1.17, "HSE06-D3(BJ)": -1.09, "rev-vdW-DF2": -0.93, "RPBE": 0.11, "ωB97M-V": -1.21}, {"member": "COCl₂", "note": "O* + COCl₂ → O–COCl* + Cl*. Its own record lists a doubt. ", "r²SCAN+rVV10": -0.93, "HSE06-D3(BJ)": -0.87, "rev-vdW-DF2": -0.72, "RPBE": 0.19, "ωB97M-V": -0.95}], "agreement": {"margin": 0.03, "all methods but RPBE": {"on_each_member's_sign": {"agree": 3, "disagree": 0}, "on_each_pair's_order": {"agree": 2, "disagree": 0, "too_close_to_tell": 1}}, "all methods": {"on_each_member's_sign": {"agree": 0, "disagree": 3}, "on_each_pair's_order": {"agree": 2, "disagree": 0, "too_close_to_tell": 1}}, "HSE06-D3(BJ) against r²SCAN+rVV10": {"on_each_member's_sign": {"agree": 3, "disagree": 0}, "on_each_pair's_order": {"agree": 2, "disagree": 0, "too_close_to_tell": 1}, "mean_difference": 0.04, "mean_absolute_difference_as_percent_of_the_mean_size": 5.4, "mean_absolute_difference_in_changes_between_members_as_percent_of_their_mean_size": 31.2}, "rev-vdW-DF2 against r²SCAN+rVV10": {"on_each_member's_sign": {"agree": 3, "disagree": 0}, "on_each_pair's_order": {"agree": 3, "disagree": 0}, "mean_difference": 0.213, "mean_absolute_difference_as_percent_of_the_mean_size": 21.7, "mean_absolute_difference_in_changes_between_members_as_percent_of_their_mean_size": 15.6}, "ωB97M-V against r²SCAN+rVV10": {"on_each_member's_sign": {"agree": 2, "disagree": 0}, "on_each_pair's_order": {"agree": 1, "disagree": 0}, "mean_difference": -0.03, "mean_absolute_difference_as_percent_of_the_mean_size": 2.9, "mean_absolute_difference_in_changes_between_members_as_percent_of_their_mean_size": 8.3}, "RPBE against r²SCAN+rVV10": {"on_each_member's_sign": {"agree": 0, "disagree": 3}, "on_each_pair's_order": {"agree": 3, "disagree": 0}, "mean_difference": 1.21, "mean_absolute_difference_as_percent_of_the_mean_size": 123.1, "mean_absolute_difference_in_changes_between_members_as_percent_of_their_mean_size": 50.0}}}, {"quantity": "the reaction energy, in eV", "methods_and_checks": ["A model of a step in thermal atomic layer etching. Materials and reagents are varied systematically, so this pair needn't be a known or workable etch. A star marks what is bound to the surface. Each gas is the one written molecule, though some would condense or form dimers, as those of Al and Ga do strongly. Plane-wave PAW DFT on slabs in the DFT code, with no zero-point terms. A learned potential proposed the structures, r²SCAN+rVV10 converged them, and any other method is a single point on those. This sort of step hasn't been checked against measurements on surfaces. RPBE has no dispersion term, so can put a state that dispersion binds, as it does a large adsorbed molecule, far too high. The methods' agreement is therefore also counted without it. A search with twice the effort and another seed led DFT to a highest saddle or a product over 0.1 eV lower in 8 of 28 repeated cases (by up to 1.19 eV), and to another sort of outcome in 3. On bare oxides alone, it found a lower one in 4 of 7. Products in which the halogen has also taken the site of one of the surface's O weren't sought, so the series leave out the few that turned up. "], "members": [{"member": "CCl₄", "note": "O* + CCl₄ → O–CCl₃* + Cl*. It's to the lowest product that was found, and not the path's own. In that product the ligand is mainly on another metal atom than the reacting one. Its own record lists a doubt.", "r²SCAN+rVV10": -3.32, "HSE06-D3(BJ)": -3.34, "rev-vdW-DF2": -2.81, "RPBE": -1.33}, {"member": "CH₃COCl", "note": "O* + CH₃COCl → O–CO(CH₃)* + Cl*.", "r²SCAN+rVV10": -2.99, "HSE06-D3(BJ)": -3.06, "rev-vdW-DF2": -2.53, "RPBE": -1.38, "ωB97M-V": -3.14}, {"member": "COCl₂", "note": "O* + COCl₂ → O–COCl* + Cl*. It's to the lowest product that was found, and not the path's own. Its own record lists a doubt.", "r²SCAN+rVV10": -3.17, "HSE06-D3(BJ)": -3.21, "rev-vdW-DF2": -2.68, "RPBE": -1.5, "ωB97M-V": -3.31}], "agreement": {"margin": 0.03, "all methods but RPBE": {"on_each_member's_sign": {"agree": 3, "disagree": 0}, "on_each_pair's_order": {"agree": 3, "disagree": 0}}, "all methods": {"on_each_member's_sign": {"agree": 3, "disagree": 0}, "on_each_pair's_order": {"agree": 1, "disagree": 2}}, "HSE06-D3(BJ) against r²SCAN+rVV10": {"on_each_member's_sign": {"agree": 3, "disagree": 0}, "on_each_pair's_order": {"agree": 3, "disagree": 0}, "mean_difference": -0.0433, "mean_absolute_difference_as_percent_of_the_mean_size": 1.4, "mean_absolute_difference_in_changes_between_members_as_percent_of_their_mean_size": 15.2}, "rev-vdW-DF2 against r²SCAN+rVV10": {"on_each_member's_sign": {"agree": 3, "disagree": 0}, "on_each_pair's_order": {"agree": 3, "disagree": 0}, "mean_difference": 0.487, "mean_absolute_difference_as_percent_of_the_mean_size": 15.4, "mean_absolute_difference_in_changes_between_members_as_percent_of_their_mean_size": 15.2}, "ωB97M-V against r²SCAN+rVV10": {"on_each_member's_sign": {"agree": 2, "disagree": 0}, "on_each_pair's_order": {"agree": 1, "disagree": 0}, "mean_difference": -0.145, "mean_absolute_difference_as_percent_of_the_mean_size": 4.7, "mean_absolute_difference_in_changes_between_members_as_percent_of_their_mean_size": 5.6}, "RPBE against r²SCAN+rVV10": {"on_each_member's_sign": {"agree": 3, "disagree": 0}, "on_each_pair's_order": {"agree": 1, "disagree": 2}, "mean_difference": 1.76, "mean_absolute_difference_as_percent_of_the_mean_size": 55.6, "mean_absolute_difference_in_changes_between_members_as_percent_of_their_mean_size": 115.2}}}]}